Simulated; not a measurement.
{"material": "P4/nmm LaOCl(001) on Immm Sr₂PdO₃(001)", "family": "junctions of semiconductors and insulators", "design": {"substrate": "Sr2PdO3", "film": "LaOCl", "fit": 1}, "method": "One abrupt interface between two stoichiometric slabs in vacuum, at 0 K, with the film strained to the substrate. Indices are on the axes of each space group's standard setting. Each crystal was relaxed beforehand in r²SCAN+rVV10 in VASP. The learned potential PET-MAD ranked its faces and endings, and with D3 chose the arrangement, and but for magnetic metals and some other magnets set the film's thinning and inner displacements and each slab's far face, which DFT holds as they are. r²SCAN+rVV10 in our DFT code (PAW, 480 eV, dipole correction) relaxed up to 6 Å on each side of the interface, and the same atoms of each slab alone, for up to three pairs of endings. The values are those of the pair with the highest work of separation less the cost of its two cuts, which is the potential's less what the bare slabs gain in DFT. Band edges are those of the unstrained bulk crystals in HSE06, plus any spin–orbit shift from r²SCAN in VASP, lined up by the atoms' potentials in each slab's middle, and followed to the interface along any field there.", "check_against_measurements": {"summary": "The valence offsets were compared with published measurements on 103 pairs, whatever face was measured, and the conduction offsets on 40, many of them derived from measured gaps. They were 0.91 and 0.93 eV off (root mean square). Half of the valence offsets were within 0.38 eV, but 19 missed by over 1 eV, and the worst by 3.9 eV. Sorted afterwards, those with a face that is said to be made neutral by a partly filled plane, or with a warning of a field, did no better than predicting no change, and those with a gap of over 6 eV were about 1.2 eV off. The work and the dipole are unchecked. About a fifth of the library was added after this comparison: most of its magnets, ordered alloys and semimetals, every crystal of over 24 atoms, and those with Pr, Nd or a noble gas.", "properties": {"valence offset": {"bar": "missed, with a mean error in a change of 0.92 eV, against a bar of 0.35 and 1.76 for predicting no change", "least_change_taken_as_resolved": "0.95 eV"}, "conduction offset": {"bar": "missed, with a mean error in a change of 0.70 eV, against a bar of 0.35 and 1.42 for predicting no change", "least_change_taken_as_resolved": "0.95 eV"}}}, "known_limit": "Our DFT code often warns that a k-mesh, which is shifted off Γ, lacks the crystal's symmetry. For 107 bulk crystals with that warning, the HSE06 gaps were within 0.1 eV of VASP's. Its effect on the slabs is untested.", "warnings": ["Nothing tests how far the two crystals would react in time, or whether this interface could be grown. Other faces, endings or oxygen contents can give very different values."], "substrate": {"formula": "Sr2PdO3", "space_group": "Immm", "lattice_lengths_A": [3.518, 3.992, 12.779], "face": "(001)", "cells_in_the_ending": 1, "outer_planes_before_relaxing": "SrO, PdO at 2.0 Å", "on_the_relaxed_bare_face": "each element's outermost atom lies at a depth of 0.0 Å for O, 0.2 Å for Sr and 2.0 Å for Pd", "hse06_gap_eV": 2.03, "r2scan_rvv10_gap_without_spin_orbit_coupling_eV": 0.57, "spin_orbit_coupling_included": true, "bare_ionisation_energy_eV": 3.9, "bare_electron_affinity_eV": 1.87}, "film": {"formula": "LaOCl", "space_group": "P4/nmm", "lattice_lengths_A": [4.099, 4.099, 6.889], "face": "(001)", "cells_in_the_ending": 1, "outer_planes_before_relaxing": "Cl, La at 1.3 Å, O₂ at 2.5 Å", "on_the_relaxed_bare_face": "each element's outermost atom lies at a depth of 0.0 Å for Cl, 1.4 Å for La and 2.6 Å for O", "note": "The lattice lengths are the unstrained crystal's, and the bare levels the strained film's.", "hse06_gap_eV": 5.6, "r2scan_rvv10_gap_without_spin_orbit_coupling_eV": 4.47, "spin_orbit_coupling_included": true, "bare_ionisation_energy_eV": 8.04, "bare_electron_affinity_eV": 2.44}, "fit": "5 cells of LaOCl(001) on 6 of Sr₂PdO₃(001), with [100] along [010], in 84.3 Å² and 234 atoms; the film is strained by +3.0% and −2.6% in the plane and +0.1% along its normal", "values": {"valence_offset_eV": -3.64, "conduction_offset_eV": -0.07, "work_of_separation_J_per_m2": 0.45, "shortest_distance_across_A": 2.96, "interface_dipole_eV": 0.5, "alignment": "between types I and II, as the two conduction edges are nearly level"}, "standard_errors": {}, "definitions": {"valence_offset_eV": "The film's valence edge less the substrate's.", "conduction_offset_eV": "The film's conduction edge less the substrate's.", "work_of_separation_J_per_m2": "The energy to part the interface into two relaxed slabs, with the film still strained.", "shortest_distance_across_A": "The shortest distance between an atom of the substrate and one of the film.", "interface_dipole_eV": "How far joining raises the film's levels against the substrate's, from where a common vacuum level puts them."}, "search": ["the learned potential PET-MAD, with D3's dispersion, relaxed 32 placings, and has a work of separation of 0.59 J/m² for this one", "Sr₂PdO₃ ends, before relaxing and in one cell of its face, in SrO, PdO at 2.0 Å", "LaOCl ends, before relaxing and in one cell of its face, in Cl, La at 1.3 Å, O₂ at 2.5 Å"], "other_endings": [], "bonding": "shortest distance across 2.96 Å (Cl–Sr, the film's atom first); contacts within 1.17 times their covalent radii and 0.7 Å of both atoms' shortest: Cl–Sr 7.1 per nm² at 2.96–3.34 Å", "structure": {"cell_A": [[0.0, 3.992, 0.0], [-21.11, 0.0, 0.0], [0.0, 0.0, 60.48]], "symbols": "O Sr Pd O Sr O O Sr Pd O Sr O O Sr Pd O Sr O O Sr Pd O Sr O O Sr Pd O Sr O O Sr Pd O Sr O O Sr Pd O Sr O O Sr Pd O Sr O O Sr Pd O Sr O O Sr Pd O Sr O O Sr Pd O Sr O O Sr Pd O Sr O O Sr Pd O Sr O O Sr Pd O Sr O O Sr Pd O Sr O O Sr Pd O Sr O O Sr Pd O Sr O O Sr Pd O Sr O O Sr Pd O Sr O O Sr Pd O Sr O O Sr Pd O Sr O O Sr Pd O Sr O O Sr Pd O Sr O O Sr Pd O Sr O Cl La O O La Cl Cl La O O La Cl Cl La O O La Cl Cl La O O La Cl Cl La O O La Cl Cl La O O La Cl Cl La O O La Cl Cl La O O La Cl Cl La O O La Cl Cl La O O La Cl Cl La O O La Cl Cl La O O La Cl Cl La O O La Cl Cl La O O La Cl Cl La O O La Cl", "substrate_atoms": 144, "positions_from_the_learned_potential_A": [[-15.83, 2.0, 7.77], [-14.08, 3.99, 7.91], [-15.83, 1.99, 9.81], [-15.84, 3.99, 9.73], [-17.59, 3.99, 11.67], [-15.83, 1.99, 11.86], [-17.59, 3.99, 14.14], [-15.83, 2.0, 14.31], [-17.59, 3.99, 16.19], [-17.59, 2.0, 16.19], [-15.83, 2.0, 18.07], [-17.59, 3.99, 18.24], [-15.83, 2.0, 20.53], [-14.07, 0.0, 20.7], [-15.83, 2.0, 22.58], [-15.83, 3.99, 22.58], [-17.59, 3.99, 24.46], [-15.83, 2.0, 24.62], [-17.61, 0.0, 26.93], [-15.82, 2.0, 27.1], [-17.63, 0.0, 29.0], [-17.52, 2.0, 28.99], [-15.81, 1.99, 30.85], [-13.97, 0.0, 31.02], [-12.31, 2.0, 7.77], [-10.56, 3.99, 7.91], [-12.31, 1.99, 9.81], [-12.32, 3.99, 9.73], [-14.08, 3.99, 11.67], [-12.31, 1.99, 11.86], [-14.07, 3.99, 14.14], [-12.31, 2.0, 14.31], [-14.07, 3.99, 16.19], [-14.07, 2.0, 16.19], [-12.31, 2.0, 18.07], [-14.07, 3.99, 18.24], [-12.31, 2.0, 20.53], [-10.56, 0.0, 20.7], [-12.31, 2.0, 22.58], [-12.31, 3.99, 22.58], [-14.07, 3.99, 24.46], [-12.31, 2.0, 24.62], [-14.05, 0.0, 26.93], [-12.3, 2.0, 27.09], [-13.98, 0.0, 28.99], [-14.12, 2.0, 28.99], [-12.26, 2.0, 30.86], [-10.45, 0.0, 30.97], [-8.79, 2.0, 7.77], [-7.04, 3.99, 7.91], [-8.79, 1.99, 9.81], [-8.8, 3.99, 9.73], [-10.56, 3.99, 11.67], [-8.79, 1.99, 11.86], [-10.56, 3.99, 14.14], [-8.8, 2.0, 14.31], [-10.56, 3.99, 16.19], [-10.56, 2.0, 16.19], [-8.8, 2.0, 18.07], [-10.56, 3.99, 18.24], [-8.8, 2.0, 20.53], [-7.04, 0.0, 20.7], [-8.8, 2.0, 22.58], [-8.8, 3.99, 22.58], [-10.56, 3.99, 24.46], [-8.8, 2.0, 24.62], [-10.53, 0.0, 26.9], [-8.79, 2.0, 27.07], [-10.44, 0.0, 28.96], [-10.6, 2.0, 28.99], [-8.76, 2.0, 30.87], [-7.06, 0.0, 30.95], [-5.28, 2.0, 7.77], [-3.52, 3.99, 7.91], [-5.28, 1.99, 9.81], [-5.28, 3.99, 9.73], [-7.04, 3.99, 11.67], [-5.28, 1.99, 11.86], [-7.04, 3.99, 14.14], [-5.28, 2.0, 14.31], [-7.04, 3.99, 16.19], [-7.04, 2.0, 16.19], [-5.28, 2.0, 18.07], [-7.04, 3.99, 18.24], [-5.28, 2.0, 20.53], [-3.52, 0.0, 20.7], [-5.28, 2.0, 22.58], [-5.28, 3.99, 22.58], [-7.04, 3.99, 24.46], [-5.28, 2.0, 24.62], [-7.06, 0.0, 26.89], [-5.27, 2.0, 27.08], [-7.1, 0.0, 28.94], [-6.96, 2.0, 28.99], [-5.31, 2.0, 30.86], [-3.63, 0.0, 30.98], [-1.76, 2.0, 7.77], [-0.0, 3.99, 7.91], [-1.76, 1.99, 9.81], [-1.77, 3.99, 9.73], [-3.52, 3.99, 11.67], [-1.76, 1.99, 11.86], [-3.52, 3.99, 14.14], [-1.76, 2.0, 14.31], [-3.52, 3.99, 16.19], [-3.52, 2.0, 16.19], [-1.76, 2.0, 18.07], [-3.52, 3.99, 18.24], [-1.76, 2.0, 20.53], [-0.0, 0.0, 20.7], [-1.76, 2.0, 22.58], [-1.76, 3.99, 22.58], [-3.52, 3.99, 24.46], [-1.76, 2.0, 24.62], [-3.54, 0.0, 26.9], [-1.76, 2.0, 27.09], [-3.61, 0.0, 28.96], [-3.44, 2.0, 28.98], [-1.8, 2.0, 30.86], [-0.1, 3.99, 31.02], [-19.35, 2.0, 7.77], [-17.6, 3.99, 7.91], [-19.35, 1.99, 9.81], [-19.36, 3.99, 9.73], [-0.0, 3.99, 11.67], [-19.35, 1.99, 11.86], [0.0, 3.99, 14.14], [-19.35, 2.0, 14.31], [0.0, 3.99, 16.19], [0.0, 2.0, 16.19], [-19.35, 2.0, 18.07], [0.0, 3.99, 18.24], [-19.35, 2.0, 20.53], [-17.59, 0.0, 20.7], [-19.35, 2.0, 22.58], [-19.35, 3.99, 22.58], [-21.11, 3.99, 24.46], [-19.35, 2.0, 24.62], [-0.02, 0.0, 26.93], [-19.34, 2.0, 27.1], [-0.09, 3.99, 28.99], [-21.02, 2.0, 28.99], [-19.36, 2.0, 30.85], [-17.6, 0.0, 31.03], [-17.58, 0.01, 52.71], [-15.47, 2.01, 51.3], [-17.57, 2.01, 50.1], [-15.46, 0.01, 50.07], [-17.58, 0.01, 48.88], [-15.47, 2.01, 47.53], [-17.58, 0.01, 45.73], [-15.47, 2.0, 44.39], [-17.58, 2.0, 43.19], [-15.47, 0.01, 43.17], [-17.58, 0.01, 41.97], [-15.47, 2.01, 40.64], [-17.58, 0.01, 38.83], [-15.47, 2.01, 37.53], [-17.58, 2.01, 36.32], [-15.46, 0.01, 36.29], [-17.58, 0.01, 35.11], [-15.47, 2.01, 33.79], [-13.36, 0.01, 52.71], [-11.24, 2.01, 51.3], [-13.35, 2.01, 50.1], [-11.24, 0.01, 50.07], [-13.35, 0.01, 48.88], [-11.25, 2.01, 47.53], [-13.36, 0.01, 45.73], [-11.25, 2.0, 44.39], [-13.36, 2.0, 43.19], [-11.25, 0.01, 43.17], [-13.36, 0.01, 41.97], [-11.25, 2.01, 40.64], [-13.36, 0.01, 38.83], [-11.25, 2.01, 37.53], [-13.35, 2.0, 36.31], [-11.24, 0.01, 36.29], [-13.36, 0.01, 35.11], [-11.25, 2.0, 33.73], [-9.13, 0.01, 52.71], [-7.02, 2.01, 51.3], [-9.13, 2.01, 50.1], [-7.02, 0.01, 50.07], [-9.13, 0.01, 48.88], [-7.02, 2.01, 47.53], [-9.14, 0.01, 45.73], [-7.02, 2.0, 44.39], [-9.14, 2.0, 43.19], [-7.02, 0.01, 43.17], [-9.14, 0.01, 41.97], [-7.02, 2.01, 40.64], [-9.14, 0.01, 38.83], [-7.02, 2.01, 37.53], [-9.13, 2.01, 36.3], [-7.02, 0.01, 36.28], [-9.14, 0.01, 35.11], [-7.02, 2.01, 33.67], [-4.91, 0.01, 52.71], [-2.8, 2.01, 51.3], [-4.91, 2.01, 50.1], [-2.8, 0.01, 50.07], [-4.91, 0.01, 48.88], [-2.8, 2.01, 47.53], [-4.91, 0.01, 45.73], [-2.8, 2.0, 44.39], [-4.91, 2.0, 43.19], [-2.8, 0.01, 43.17], [-4.91, 0.01, 41.97], [-2.8, 2.01, 40.64], [-4.91, 0.01, 38.83], [-2.79, 2.01, 37.53], [-4.91, 2.01, 36.3], [-2.8, 0.01, 36.29], [-4.91, 0.01, 35.11], [-2.79, 2.01, 33.73], [-0.69, 0.01, 52.71], [-19.69, 2.01, 51.3], [-0.69, 2.01, 50.1], [-19.68, 0.01, 50.07], [-0.69, 0.01, 48.88], [-19.69, 2.01, 47.53], [-0.69, 0.01, 45.73], [-19.69, 2.0, 44.39], [-0.69, 2.0, 43.19], [-19.69, 0.01, 43.17], [-0.69, 0.01, 41.97], [-19.69, 2.01, 40.64], [-0.69, 0.01, 38.83], [-19.68, 2.01, 37.53], [-0.69, 2.0, 36.31], [-19.69, 0.01, 36.3], [-0.68, 0.01, 35.11], [-19.69, 2.0, 33.79]], "relaxed_positions_A": [[-15.83, 2.0, 7.77], [-14.08, 3.99, 7.91], [-15.83, 1.99, 9.81], [-15.84, 3.99, 9.73], [-17.59, 3.99, 11.67], [-15.83, 1.99, 11.86], [-17.59, 3.99, 14.14], [-15.83, 2.0, 14.31], [-17.59, 3.99, 16.19], [-17.59, 2.0, 16.19], [-15.83, 2.0, 18.07], [-17.59, 3.99, 18.24], [-15.83, 2.0, 20.53], [-14.07, 0.0, 20.7], [-15.83, 2.0, 22.58], [-15.83, 3.99, 22.58], [-17.59, 3.99, 24.46], [-15.83, 2.0, 24.62], [-17.61, 0.0, 26.94], [-15.82, 2.0, 27.1], [-17.64, 0.0, 29.0], [-17.51, 2.0, 29.0], [-15.8, 2.0, 30.83], [-13.98, 0.0, 31.05], [-12.31, 2.0, 7.77], [-10.56, 3.99, 7.91], [-12.31, 1.99, 9.81], [-12.32, 3.99, 9.73], [-14.08, 3.99, 11.67], [-12.31, 1.99, 11.86], [-14.07, 3.99, 14.14], [-12.31, 2.0, 14.31], [-14.07, 3.99, 16.19], [-14.07, 2.0, 16.19], [-12.31, 2.0, 18.07], [-14.07, 3.99, 18.24], [-12.31, 2.0, 20.53], [-10.56, 0.0, 20.7], [-12.31, 2.0, 22.58], [-12.31, 3.99, 22.58], [-14.07, 3.99, 24.46], [-12.31, 2.0, 24.62], [-14.05, 0.0, 26.93], [-12.3, 2.0, 27.08], [-13.97, 0.0, 28.99], [-14.13, 2.0, 28.99], [-12.25, 2.0, 30.83], [-10.46, 0.0, 31.0], [-8.79, 2.0, 7.77], [-7.04, 3.99, 7.91], [-8.79, 1.99, 9.81], [-8.8, 3.99, 9.73], [-10.56, 3.99, 11.67], [-8.79, 1.99, 11.86], [-10.56, 3.99, 14.14], [-8.8, 2.0, 14.31], [-10.56, 3.99, 16.19], [-10.56, 2.0, 16.19], [-8.8, 2.0, 18.07], [-10.56, 3.99, 18.24], [-8.8, 2.0, 20.53], [-7.04, 0.0, 20.7], [-8.8, 2.0, 22.58], [-8.8, 3.99, 22.58], [-10.56, 3.99, 24.46], [-8.8, 2.0, 24.62], [-10.53, 0.0, 26.9], [-8.79, 2.0, 27.06], [-10.46, 0.0, 28.96], [-10.61, 2.0, 28.98], [-8.76, 2.0, 30.82], [-7.06, 0.0, 30.96], [-5.28, 2.0, 7.77], [-3.52, 3.99, 7.91], [-5.28, 1.99, 9.81], [-5.28, 3.99, 9.73], [-7.04, 3.99, 11.67], [-5.28, 1.99, 11.86], [-7.04, 3.99, 14.14], [-5.28, 2.0, 14.31], [-7.04, 3.99, 16.19], [-7.04, 2.0, 16.19], [-5.28, 2.0, 18.07], [-7.04, 3.99, 18.24], [-5.28, 2.0, 20.53], [-3.52, 0.0, 20.7], [-5.28, 2.0, 22.58], [-5.28, 3.99, 22.58], [-7.04, 3.99, 24.46], [-5.28, 2.0, 24.62], [-7.05, 0.0, 26.88], [-5.27, 2.0, 27.07], [-7.08, 0.0, 28.93], [-6.96, 2.0, 28.97], [-5.3, 2.0, 30.82], [-3.62, 0.0, 31.0], [-1.76, 2.0, 7.77], [-0.0, 3.99, 7.91], [-1.76, 1.99, 9.81], [-1.77, 3.99, 9.73], [-3.52, 3.99, 11.67], [-1.76, 1.99, 11.86], [-3.52, 3.99, 14.14], [-1.76, 2.0, 14.31], [-3.52, 3.99, 16.19], [-3.52, 2.0, 16.19], [-1.76, 2.0, 18.07], [-3.52, 3.99, 18.24], [-1.76, 2.0, 20.53], [0.0, 0.0, 20.7], [-1.76, 2.0, 22.58], [-1.76, 3.99, 22.58], [-3.52, 3.99, 24.46], [-1.76, 2.0, 24.62], [-3.54, 0.0, 26.9], [-1.76, 2.0, 27.08], [-3.61, 0.0, 28.96], [-3.44, 2.0, 28.98], [-1.8, 2.0, 30.83], [-0.09, 3.99, 31.05], [-19.35, 2.0, 7.77], [-17.6, 3.99, 7.91], [-19.35, 1.99, 9.81], [-19.36, 3.99, 9.73], [-0.0, 3.99, 11.67], [-19.35, 1.99, 11.86], [0.0, 3.99, 14.14], [-19.35, 2.0, 14.31], [0.0, 3.99, 16.19], [0.0, 2.0, 16.19], [-19.35, 2.0, 18.07], [0.0, 3.99, 18.24], [-19.35, 2.0, 20.53], [-17.59, 0.0, 20.7], [-19.35, 2.0, 22.58], [-19.35, 3.99, 22.58], [-21.11, 3.99, 24.46], [-19.35, 2.0, 24.62], [-0.02, 0.0, 26.93], [-19.35, 2.0, 27.09], [-0.09, 3.99, 29.0], [-21.02, 2.0, 28.99], [-19.36, 2.0, 30.84], [-17.61, 0.0, 31.07], [-17.57, 0.01, 52.67], [-15.46, 2.0, 51.26], [-17.57, 2.0, 50.06], [-15.46, 0.01, 50.04], [-17.57, 0.01, 48.84], [-15.47, 2.0, 47.49], [-17.58, 0.01, 45.69], [-15.47, 2.0, 44.36], [-17.58, 2.0, 43.16], [-15.47, 0.01, 43.13], [-17.58, 0.01, 41.93], [-15.47, 2.0, 40.6], [-17.58, 0.01, 38.8], [-15.47, 2.0, 37.47], [-17.58, 2.0, 36.26], [-15.46, 0.01, 36.25], [-17.58, 0.01, 35.03], [-15.47, 2.0, 33.77], [-13.35, 0.01, 52.67], [-11.24, 2.0, 51.26], [-13.35, 2.0, 50.06], [-11.24, 0.01, 50.04], [-13.35, 0.01, 48.84], [-11.24, 2.0, 47.49], [-13.35, 0.01, 45.69], [-11.24, 2.0, 44.36], [-13.36, 2.0, 43.16], [-11.24, 0.01, 43.13], [-13.36, 0.01, 41.93], [-11.24, 2.0, 40.6], [-13.35, 0.01, 38.8], [-11.25, 2.0, 37.47], [-13.35, 2.0, 36.26], [-11.24, 0.01, 36.25], [-13.36, 0.01, 35.03], [-11.25, 2.0, 33.72], [-9.13, 0.01, 52.67], [-7.02, 2.0, 51.26], [-9.13, 2.0, 50.06], [-7.02, 0.01, 50.04], [-9.13, 0.01, 48.84], [-7.02, 2.0, 47.49], [-9.13, 0.01, 45.69], [-7.02, 2.0, 44.36], [-9.13, 2.0, 43.16], [-7.02, 0.01, 43.13], [-9.13, 0.01, 41.93], [-7.02, 2.0, 40.6], [-9.13, 0.01, 38.8], [-7.02, 2.0, 37.47], [-9.13, 2.0, 36.25], [-7.02, 0.01, 36.24], [-9.14, 0.01, 35.04], [-7.02, 2.0, 33.67], [-4.91, 0.01, 52.67], [-2.8, 2.0, 51.26], [-4.9, 2.0, 50.06], [-2.79, 0.01, 50.04], [-4.91, 0.01, 48.84], [-2.8, 2.0, 47.49], [-4.91, 0.01, 45.69], [-2.8, 2.0, 44.36], [-4.91, 2.0, 43.16], [-2.8, 0.01, 43.13], [-4.91, 0.01, 41.93], [-2.8, 2.0, 40.6], [-4.91, 0.01, 38.8], [-2.79, 2.0, 37.47], [-4.91, 2.0, 36.25], [-2.8, 0.01, 36.25], [-4.91, 0.01, 35.04], [-2.79, 2.0, 33.72], [-0.69, 0.01, 52.67], [-19.69, 2.0, 51.26], [-0.68, 2.0, 50.06], [-19.68, 0.01, 50.04], [-0.69, 0.01, 48.84], [-19.69, 2.0, 47.49], [-0.69, 0.01, 45.69], [-19.69, 2.0, 44.36], [-0.69, 2.0, 43.16], [-19.69, 0.01, 43.13], [-0.69, 0.01, 41.93], [-19.69, 2.0, 40.6], [-0.69, 0.01, 38.8], [-19.69, 2.0, 37.47], [-0.69, 2.0, 36.26], [-19.69, 0.01, 36.25], [-0.68, 0.01, 35.03], [-19.69, 2.0, 33.77]], "largest_force_eV_per_A": 0.022}, "run_times": ["structure search with the learned potential PET-MAD and D3 (234 atoms): 398 s on 16 vCPUs (AMD EPYC).", "r²SCAN+rVV10 potentials and edges of a bulk crystal in our DFT code, 2 runs (6 atoms): 5 to 6 s each on 16 vCPUs (AMD EPYC).", "HSE06 band edges of a bulk crystal in our DFT code, 2 runs (6 atoms): 8 to 12 s each on 16 vCPUs (AMD EPYC).", "r²SCAN+rVV10 relaxation of a slab in our DFT code, 3 runs (90 to 234 atoms): 97 to 1,663 s each on 16 vCPUs (AMD EPYC).", "r²SCAN+rVV10 single point of a slab in our DFT code (234 atoms): 498 s on 60 vCPUs (Intel Xeon).", "r²SCAN+rVV10 single point of a slab in our DFT code, 2 runs (90 to 144 atoms): 81 to 336 s each on 16 vCPUs (Intel Xeon)."]}